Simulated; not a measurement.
{"material": "P6₃/mcm Ti₅Si₃(10-10) on Fm-3m LaAs(100)", "family": "metals on semiconductors and insulators", "design": {"substrate": "LaAs", "film": "Ti5Si3", "fit": 1}, "method": "Our DFT code. r²SCAN+rVV10 with PAW at 480 eV and a dipole correction, on two stoichiometric slabs that meet at one interface, in vacuum. A metal's slab is about 12 Å thick, and another's about 18 to 22 Å, or less in the densest crystals. The learned potential PET-MAD, with D3, thins the strained film, relaxes each slab's far face, and searches the placings of a few stored endings. It moves a magnetic metal, and some other magnets, only as a whole, and those thin as a usual metal does. For up to three pairs of endings, DFT then relaxes up to 6 Å on each side of the interface, with the rest of the film rigid, and the same atoms of each slab alone. The values are those of the pair with the highest work of separation less the cost of its two cuts, which is the potential's less what the bare slabs gain in DFT. Band edges are the unstrained bulk crystals' in HSE06, plus spin–orbit shifts from r²SCAN in VASP where an element is as heavy as Cu (in a magnet, only with Se, Br, Te or I). They are lined up by the atoms' potentials in each slab's middle, and followed to the interface along any field there. Where a metal's carriers enter r²SCAN's own bands, they are read just behind the relaxed atoms. The crystals were relaxed once beforehand in VASP's r²SCAN+rVV10, and PET-MAD ranked their faces.", "check_against_measurements": {"summary": "The barriers were compared with published measurements on 249 pairs, whatever face was measured and with a pair's two barriers related by its measured gap, and were 0.45 eV off for electrons and 0.53 for holes (root mean square), with the largest misses on wide gaps. Their differences between two substrates under one metal beat predicting none, though for electrons only narrowly without the gaps of over 5 eV, but those between two metals on one substrate didn't: they were 0.44 eV off against 0.38, though 70% of those measured at 0.2 eV or more had the right sign. The works were compared with those of 62 pairs, mostly from liquid drops on ceramics or glass and then raised by 28% (the median by which the solid metals' calculated surface energies exceed their liquids' measured surface tensions), and were 0.76 J/m² too high on average, most of all on nitrides, SiC and diamond, and their differences were worse than predicting none (1.04 against 0.54 J/m²). The dipole is unchecked. Where two metals' barriers were calculated to differ by 0.65 eV or more, the measured difference was typically a third of that, so a ranking of metals is the calculation's, and may not hold in real contacts. The 25 electron barriers that were calculated at 0.6 eV or less, with 1.5 eV or more for holes, were 0.5 eV too low on average. About a fifth of the library was added after this comparison: most of its magnets, ordered alloys and semimetals, every crystal of over 24 atoms, and those with Pr, Nd or a noble gas. Eleven electron barriers with those metals, seven of them Cr's, were then 0.77 eV off, or 0.43 without Cr on BN, which was 2.2 eV too low. Three more were stopped unfinished.", "properties": {"electron barrier": {"bar": "missed, with an error in a change of substrate of 0.63 eV, against a bar of 0.40 and 1.31 for predicting no change", "least_change_taken_as_resolved": "0.65 eV"}, "hole barrier": {"bar": "missed, with an error in a change of substrate of 0.80 eV, against a bar of 0.40 and 1.71 for predicting no change", "least_change_taken_as_resolved": "0.8 eV"}}, "failed": {"a barrier's change between two metals on one substrate": "an error of 0.44 eV, against a bar of 0.40 and 0.38 for predicting no change", "work of separation": "an error in a change of 1.04 J/m², against a bar of 0.45 and 0.54 for predicting no change"}}, "known_limit": "Against measurements of liquid metals on crystals with a gap, this method's works of separation did worse than predicting no change. They are those of ideal, clean faces, and can be many times the measured ones, above all on diamond, SiC and nitrides. Our DFT code often warns that a k-mesh, which is shifted off Γ, lacks the crystal's symmetry. For 107 bulk crystals with that warning, the HSE06 gaps were within 0.1 eV of VASP's. Its effect on the slabs is untested.", "no_result": "LaAs has no gap in HSE06 with spin–orbit coupling.", "run_times": ["r²SCAN+rVV10 potentials and edges of a bulk crystal in our DFT code (2 atoms): 5 s on 16 vCPUs (AMD EPYC).", "HSE06 band edges of a bulk crystal in our DFT code (2 atoms): 5 s on 16 vCPUs (AMD EPYC).", "structure search with the learned potential PET-MAD and D3 (192 atoms): 309 s on 16 vCPUs (AMD EPYC)."]}